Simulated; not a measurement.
{"material": "Zr2Ni2Sn", "structure_type": "space group P4/mbm", "space_group": "P4/mbm (127)", "method": "Plane-wave PAW DFT, on a perfect, fully ordered crystal. r²SCAN, PBEsol and RPBE each relaxed it at 0 K within its space group, and searched its primitive cell for a lower electronic or magnetic state. Each keeps its own lattice. The main method is r²SCAN, whose lattice and moments any further method takes, with no such search. Spin–orbit coupling is left out unless it's named. The values are thermal means at 295 K over the interpolated bands' Fermi surface, of both spins. ρλ is the resistivity times the mean free path if every state has the same path, and at equal specularity and reflection a lower one usually means that walls and grain boundaries cost less. Its mean is that of the mean conductivity. The ballistic conductance is per area of the named plane. Sheets are counted in the double-zone scheme where the space group sticks bands together. A separate HSE06 run did search for a lower state, and the doubts give its result. These values have no lab check of their own.", "conventional_cell_by_method": {"r²SCAN": {"a_A": 7.078, "c_A": 3.4091}, "PBEsol": {"a_A": 7.0304, "c_A": 3.3789}, "RPBE": {"a_A": 7.1816, "c_A": 3.448}}, "primitive_cell_in_r²SCAN": {"vectors_A": [[7.078, 0.0, 0.0], [0.0, 7.078, 0.0], [0.0, 0.0, 3.4091]], "fractional_sites": [["Zr", 0.1691, 0.6691, 0.0], ["Zr", 0.8309, 0.3309, 0.0], ["Zr", 0.3309, 0.1691, 0.0], ["Zr", 0.6691, 0.8309, 0.0], ["Ni", 0.3752, 0.8752, 0.5], ["Ni", 0.6248, 0.1248, 0.5], ["Ni", 0.1248, 0.3752, 0.5], ["Ni", 0.8752, 0.6248, 0.5], ["Sn", 0.0, 0.0, 0.5], ["Sn", 0.5, 0.5, 0.5]]}, "doubts": ["Some of these results are doubtful; see the notes after them."], "by_method": {"r²SCAN": {"rho_lambda_1e-16_ohm_m2": {"along a": 36.0, "along c": 8.04, "mean": 16.7}, "ballistic_conductance_1e15_S_m2": {"(001)": 0.716, "(100)": 0.281, "(110)": 0.269, "(101)": 0.656, "(111)": 0.61, "mean over all planes": 0.45}, "area_of_both_spins_per_A2": 18.3, "mean_speed_1e5_m_s": 4.61, "states_per_eV_and_atom": 0.453}, "PBEsol": {"rho_lambda_1e-16_ohm_m2": {"along a": 28.8, "along c": 8.28, "mean": 15.8}, "ballistic_conductance_1e15_S_m2": {"(001)": 0.723, "(100)": 0.331, "(110)": 0.315, "(101)": 0.663, "(111)": 0.618, "mean over all planes": 0.475}, "area_of_both_spins_per_A2": 19.4, "mean_speed_1e5_m_s": 4.19, "states_per_eV_and_atom": 0.535}, "RPBE": {"rho_lambda_1e-16_ohm_m2": {"along a": 32.7, "along c": 8.44, "mean": 16.7}, "ballistic_conductance_1e15_S_m2": {"(001)": 0.697, "(100)": 0.299, "(110)": 0.285, "(101)": 0.639, "(111)": 0.596, "mean over all planes": 0.449}, "area_of_both_spins_per_A2": 18.3, "mean_speed_1e5_m_s": 4.12, "states_per_eV_and_atom": 0.541}, "r²SCAN with spin–orbit coupling": {"rho_lambda_1e-16_ohm_m2": {"along a": 36.6, "along c": 8.02, "mean": 16.7}, "ballistic_conductance_1e15_S_m2": {"(001)": 0.717, "(100)": 0.277, "(110)": 0.266, "(101)": 0.656, "(111)": 0.61, "mean over all planes": 0.448}, "area_of_both_spins_per_A2": 18.3, "mean_speed_1e5_m_s": 4.59, "states_per_eV_and_atom": 0.453}, "LAK": {"rho_lambda_1e-16_ohm_m2": {"along a": 39.9, "along c": 7.96, "mean": 17.1}, "ballistic_conductance_1e15_S_m2": {"(001)": 0.714, "(100)": 0.26, "(110)": 0.247, "(101)": 0.653, "(111)": 0.606, "mean over all planes": 0.439}, "area_of_both_spins_per_A2": 17.9, "mean_speed_1e5_m_s": 4.77, "states_per_eV_and_atom": 0.423}, "TASK": {"rho_lambda_1e-16_ohm_m2": {"along a": 39.6, "along c": 7.9, "mean": 16.9}, "ballistic_conductance_1e15_S_m2": {"(001)": 0.717, "(100)": 0.262, "(110)": 0.251, "(101)": 0.657, "(111)": 0.611, "mean over all planes": 0.443}, "area_of_both_spins_per_A2": 18.0, "mean_speed_1e5_m_s": 5.08, "states_per_eV_and_atom": 0.401}, "HSE06": {"rho_lambda_1e-16_ohm_m2": {"along a": 47.1, "along c": 8.06, "mean": 18.0}, "ballistic_conductance_1e15_S_m2": {"(001)": 0.694, "(100)": 0.231, "(110)": 0.224, "(101)": 0.633, "(111)": 0.587, "mean over all planes": 0.416}, "area_of_both_spins_per_A2": 17.0, "mean_speed_1e5_m_s": 5.6, "states_per_eV_and_atom": 0.339}}, "mean_rho_lambda": {"range_across_methods_as_percent_of_their_mean": 13.0, "over_copper's_in_the_same_functional": {"r²SCAN": 2.54, "PBEsol": 2.42, "RPBE": 2.41, "r²SCAN with spin–orbit coupling": 2.54, "LAK": 2.59, "TASK": 2.58, "HSE06": 2.74}}, "sheets_in_r²SCAN_at_0_K_with_at_least_1_percent_of_the_area": [{"copies": 2, "form": "open", "percent_of_the_area": 53.0, "mean_speed_1e5_m_s": 4.54}, {"copies": 2, "form": "open", "percent_of_the_area": 37.0, "mean_speed_1e5_m_s": 4.38}, {"copies": 2, "form": "closed, around electrons", "percent_of_the_area": 5.4, "mean_speed_1e5_m_s": 6.37}, {"copies": 2, "form": "closed, around holes", "percent_of_the_area": 3.2, "mean_speed_1e5_m_s": 4.98}, {"copies": 2, "form": "closed, around holes", "percent_of_the_area": 2.0, "mean_speed_1e5_m_s": 5.38}], "percent_of_the_projected_states_within_0.1_eV_of_the_Fermi_level_in_r²SCAN": {"Zr s": 4, "Zr p": 2, "Zr d": 51, "Ni s": 3, "Ni p": 6, "Ni d": 25, "Sn s": 1, "Sn p": 8}, "notes_on_the_results": {"doubts": ["In r²SCAN, PBEsol, RPBE and r²SCAN with spin–orbit coupling the program warned that its phonons hadn't converged with their meshes.", "Its lattice has imaginary harmonic phonons at 295 K in r²SCAN, PBEsol, RPBE and r²SCAN with spin–orbit coupling, of up to 8.9i meV. Whether the real crystal keeps this structure wasn't calculated.", "In HSE06 the program warned of a possible lower state, with a gap or unpaired spins, though true metals can get that warning too. A search of the primitive cell found none."]}, "run_times": ["r²SCAN relaxation of the crystal, with a search for lower electronic states, in the DFT code (10 atoms): 129 s on 32 vCPUs (AMD EPYC).", "PBEsol relaxation of the crystal, with a search for lower electronic states, in the DFT code (10 atoms): 114 s on 32 vCPUs (AMD EPYC 9755).", "RPBE relaxation of the crystal, with a search for lower electronic states, in the DFT code (10 atoms): 129 s on 32 vCPUs (AMD EPYC 9755).", "r²SCAN Fermi surface, in the DFT code (10 atoms): 128 s on 16 vCPUs (Intel Xeon).", "PBEsol Fermi surface, in the DFT code (10 atoms): 25 s on 16 vCPUs (Intel Xeon).", "RPBE Fermi surface, in the DFT code (10 atoms): 15 s on 16 vCPUs (AMD EPYC).", "r²SCAN with spin–orbit coupling Fermi surface, in the DFT code (10 atoms): 65 s on 16 vCPUs (AMD EPYC).", "LAK Fermi surface, in the DFT code (10 atoms): 35 s on 16 vCPUs (AMD EPYC 9755).", "TASK Fermi surface, in the DFT code (10 atoms): 25 s on 16 vCPUs (AMD EPYC).", "HSE06 Fermi surface, in the DFT code (10 atoms): 64 s on 16 vCPUs (Intel Xeon).", "HSE06 Fermi surface after a search for lower electronic states, in the DFT code (10 atoms): 759 s on 16 vCPUs (Intel Xeon 6975P-C)."]}